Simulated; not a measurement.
{"property": "nucleation of a metal on a surface: a small cluster, flat against heaped", "metal": "W", "atoms": 5, "substrate": "monolayer 1T-HfS₂", "series": ["W clusters on monolayer 1T-HfS₂, by the number of atoms", "Clusters of 5 atoms on monolayer 1T-HfS₂, by the metal", "Clusters of 5 W atoms, by the substrate"], "slab": "It's one free-standing layer. Its cell has 48 atoms.", "method": "Plane-wave PAW DFT, with a dipole correction, a 2×2 k-mesh and 0.03 eV of Gaussian smearing, from which the energies are extrapolated to none. r²SCAN+rVV10 (cutoff 450 eV) chose the structures. PBEsol (420 eV) and rev-vdW-DF2 (420 eV) relaxed those again wherever they give a value, with no wider search. Each of these has its own lattice constant. In the DFT code each final energy had a search for lower electronic states with collinear spins, which doesn't try every magnetic order. There is no spin–orbit, zero-point or thermal term, and no vibrations were calculated. The free atom is in each method's lowest state, which needn't be the real atom's.", "search": "The learned potentials PET-MAD-S v1.6.0 and PET-OMat-S v1.0.0 (with D3) and a third one relaxed 470 random, grown and altered starts, and any that split or came within 4.3 Å of its periodic image was dropped. r²SCAN+rVV10 at 450 eV on a 1×1 k-mesh shifted off Γ began to relax 25 of their low structures, and went on with 6, of which 3 had the full settings. A potential also chose some of the relaxations' steps, but every structure here ends on DFT's own forces (at most 0.06 eV/Å, or 0.08 in the other relaxed methods).", "definitions": "A cluster is heaped if an atom sits on top of others, or stands over 1.2 Å above one and clearly further from the slab, so an upright one counts. Any other is called flat, and can be tilted, puckered or even three-dimensional. Either may be a saddle. One under which a bond of the slab has parted counts apart, as reacted. Reactions, alloying and defects weren't searched for. But for their difference, the energies are of the lower of flat and heaped, and a positive binding is a gain.", "known_errors": "This method missed our own marks against measurements. In r²SCAN+rVV10, dimers' binding on metals had a median error of 47% (0.09 eV; always guessing the measured median gives 34%), too strong in 6 of 14, with the right sign in 10 of 11 changes over 0.1 eV. Lone atoms' binding, nearly all on metals, had a median error of 26% (0.53 eV; always guessing the measured median gives 15%), too strong in 21 of 26, with the right sign in 48 of 62 changes over 0.1 eV. Whether the flat cluster of six is the lower gave the observed wetting in 50 of 59 pairs, and wrongly said 'wets' in 9 and 'does not wet' in 0, while guessing that metals alone are wetted gets 50. No nitride, silica or passivated face was among these. A search of twice the effort from another seed, on 25 random pairs of this sort, ended over 0.1 eV lower for 8 of 129 structures and as much higher for 1 (by at most 1.2 eV, or 11% of that one's binding against free atoms). It found 6 forms that the first hadn't, and missed 3. With a denser mesh (and a metal one layer thicker) or a wider sheet, the binding per atom of 12 clusters of four against free atoms moved by at most 0.09 eV (2%). Heaped less flat moved by at most 0.11 eV (10% of its mean size), but for one case whose new search missed the lowest heap, by 2.0 eV.", "doubts": ["Some of these results are doubtful; see the notes after them."], "note": "Its flat form's atoms differ in height by 1.6 Å, so that form isn't a level layer.", "energies_eV": {"heaped less flat, for the whole cluster (positive if flat is lower)": {"r²SCAN+rVV10": -1.86, "PBEsol": -2.35, "rev-vdW-DF2": -2.03}, "binding per atom, against lone adatoms": {"r²SCAN+rVV10": 0.76, "PBEsol": 0.59, "rev-vdW-DF2": 0.7}, "binding of the last atom, against a lone adatom": {"r²SCAN+rVV10": 1.51, "PBEsol": 0.95, "rev-vdW-DF2": 1.3}, "energy per atom over the bulk metal": {"r²SCAN+rVV10": 3.26, "PBEsol": 2.88, "rev-vdW-DF2": 2.92}, "binding per atom, against free atoms": {"r²SCAN+rVV10": 5.09, "PBEsol": 6.26, "rev-vdW-DF2": 5.81}, "binding against two clusters, of 3 and 2 atoms": {"r²SCAN+rVV10": 3.79, "PBEsol": 3.53, "rev-vdW-DF2": 3.41}}, "agreement_on_the_sign": {"heaped less flat, for the whole cluster (positive if flat is lower)": "all 3 methods agree", "binding per atom, against lone adatoms": "all 3 methods agree"}, "reacted_over_the_lowest_intact_in_r²SCAN+rVV10_eV": -2.01, "structures_in_r²SCAN+rVV10": {"surface_cell_ang": [[14.53, 0.0], [7.27, 12.59]], "flat": {"shape": "three-dimensional", "raised_atoms": 0, "distances_between_neighbours_ang": [2.29, 2.3, 2.46, 2.62, 2.64, 2.75, 3.06], "each_atom's_nearest_in_the_slab_ang": ["S 2.49", "S 2.39", "S 2.47", "S 2.36, S 2.51", "S 2.31, S 2.36, S 2.42"], "heights_over_the_clean_slab's_highest_atom_but_H_ang": [2.35, 2.01, 2.13, 1.47, 0.8], "largest_move_of_a_slab_atom_but_H_ang": 0.35, "bader_charge_e": 1.83, "atoms'_Hirshfeld_moments_muB": [-0.6, 0.8, 1.0, 0.0, 0.5], "moment_of_the_cell_muB": 2.0, "highest_filled_and_lowest_empty_level_on_the_mesh_from_the_vacuum_eV": [-4.77, -4.32], "binding_within_the_cluster_lifted_off_and_frozen_eV": 15.34, "binding_of_that_frozen_cluster_to_the_slab_eV": 8.26, "distance_to_its_periodic_image_ang": 9.9, "atoms_from_its_middle_ang": ["W 0.72 1.22 0.60", "W 1.50 -1.09 0.26", "W -1.09 -0.17 0.38", "W -0.19 -2.54 -0.28", "W -0.93 2.58 -0.95"], "nearest_slab_atoms_ang": ["S 1.04 1.76 -1.82", "S -1.35 -1.21 -1.85", "S -3.02 1.74 -1.68", "S 2.78 -1.13 -1.76", "S -1.08 4.93 -1.52", "S 0.69 -4.53 -1.54", "Hf -1.02 0.96 -3.24", "Hf 0.75 -2.28 -2.95", "Hf 0.67 3.90 -3.11", "Hf -2.83 3.87 -3.09"]}, "heaped": {"shape": "three-dimensional", "raised_atoms": 1, "distances_between_neighbours_ang": [2.44, 2.45, 2.46, 2.52, 2.53, 2.58, 2.6, 2.91], "each_atom's_nearest_in_the_slab_ang": ["S 2.32, S 2.52, S 2.54", "S 2.38, S 2.54", "S 2.24, S 2.55", "S 2.43, S 2.46, Hf 2.76", "S 3.51"], "heights_over_the_clean_slab's_highest_atom_but_H_ang": [1.1, 1.12, 1.24, 1.46, 2.83], "largest_move_of_a_slab_atom_but_H_ang": 0.73, "bader_charge_e": 1.9, "atoms'_Hirshfeld_moments_muB": [-0.4, 0.6, -0.3, 0.1, 0.1], "moment_of_the_cell_muB": 0.0, "highest_filled_and_lowest_empty_level_on_the_mesh_from_the_vacuum_eV": [-4.41, -4.2], "binding_within_the_cluster_lifted_off_and_frozen_eV": 17.19, "binding_of_that_frozen_cluster_to_the_slab_eV": 8.28, "distance_to_its_periodic_image_ang": 11.0, "atoms_from_its_middle_ang": ["W -0.99 1.52 -0.45", "W 0.78 -1.58 -0.43", "W 1.82 0.78 -0.31", "W -1.70 -0.87 -0.09", "W 0.08 0.15 1.28"], "nearest_slab_atoms_ang": ["S 0.52 0.93 -2.12", "S 2.51 -2.85 -1.45", "S -1.20 -2.91 -1.31", "S -3.17 0.62 -1.38", "S -1.13 3.70 -1.71", "S 4.11 0.52 -1.42", "Hf -1.19 -0.67 -2.79", "Hf 2.29 -0.69 -2.95", "S 2.23 3.57 -1.77", "Hf 0.56 -3.69 -2.94"]}, "reacted": {"shape": "three-dimensional", "distances_between_neighbours_ang": [2.52, 2.52, 2.53, 2.61, 2.63, 2.72], "each_atom's_nearest_in_the_slab_ang": ["S 2.36, S 2.52, S 2.65", "S 2.42, S 2.44", "S 2.33, S 2.36, S 2.39", "S 2.36, S 2.45, S 2.70", "S 2.28, S 2.43, S 2.56"], "heights_over_the_clean_slab's_highest_atom_but_H_ang": [0.05, -0.02, 0.95, 0.02, 1.16], "slab_bonds_parted": {"Hf–S": 7}, "largest_move_of_a_slab_atom_but_H_ang": 2.06, "bader_charge_e": 1.74, "atoms'_Hirshfeld_moments_muB": [0.0, 0.0, 0.0, 0.0, 0.0], "moment_of_the_cell_muB": 0.0, "highest_filled_and_lowest_empty_level_on_the_mesh_from_the_vacuum_eV": [-5.05, -4.61], "distance_to_its_periodic_image_ang": 9.6, "atoms_from_its_middle_ang": ["W 1.23 2.21 -0.38", "W 0.20 -0.19 -0.45", "W -1.29 -2.13 0.52", "W -2.52 -0.14 -0.41", "W 2.38 0.25 0.73"], "nearest_slab_atoms_ang": ["S 2.52 2.36 1.58", "S 0.85 -1.70 1.34", "S -3.59 -1.71 0.99", "S -1.32 -4.27 -0.49", "S -1.11 1.72 -1.17", "S 4.09 -1.20 -0.21", "S 0.61 4.78 -0.61", "S -4.52 1.65 -0.75", "Hf -3.20 0.84 -2.89", "Hf -1.31 -1.97 -2.32", "Hf 2.35 3.98 -2.34", "Hf 3.92 0.97 -1.64", "Hf 0.59 1.05 -3.07", "Hf 2.18 -2.12 -1.74", "Hf -4.74 -2.16 -1.43"]}}, "lone_adatom": {"binding_against_the_free_atom_eV": {"r²SCAN+rVV10": 4.34, "PBEsol": 5.68, "rev-vdW-DF2": 5.11}, "in_r²SCAN+rVV10": {"each_atom's_nearest_in_the_slab_ang": ["S 2.31, S 2.31, S 2.31"], "heights_over_the_clean_slab's_highest_atom_but_H_ang": [0.68], "largest_move_of_a_slab_atom_but_H_ang": 0.19, "bader_charge_e": 0.7, "atoms'_Hirshfeld_moments_muB": [0.0], "moment_of_the_cell_muB": 0.0, "highest_filled_and_lowest_empty_level_on_the_mesh_from_the_vacuum_eV": [-5.71, -4.64]}}, "free_atom's_unpaired_electrons": {"r²SCAN+rVV10": 6.0, "PBEsol": 6.0, "rev-vdW-DF2": 6.0, "HSE06+D3(BJ)": 6.0}, "bulk_metal_cohesive_energy_eV": {"r²SCAN+rVV10": 8.35, "PBEsol": 9.14, "rev-vdW-DF2": 8.73}, "clean_slab_in_r²SCAN+rVV10": {"band_edges_from_the_vacuum_on_a_3x3_mesh_through_Gamma_eV": [-6.71, -5.08]}, "other_runs": "Those of the lone adatom, the clean slab and the other references are in this pair's record of two atoms, and each smaller cluster's in its own.", "notes_on_the_results": {"doubts": ["With 2, 3, 4 and 5 W a reacted structure lies lower in r²SCAN+rVV10, so the intact ones that the energies use are only metastable.", "The program questioned the state or energy of the flat cluster of 4 in HSE06+D3(BJ) (dispersion_reference_change)."]}, "run_times": ["relaxations with a learned potential, and not DFT, 5 runs (53 atoms): 1 to 19 s each on one shared H100.", "search for a cluster's structures on the learned potential PET-MAD-S v1.6.0 (53 atoms): 212 s on 8 vCPUs (AMD EPYC).", "search for a cluster's structures on the learned potential PET-OMat-S v1.0.0 (53 atoms): 202 s on 8 vCPUs (Intel Xeon).", "r²SCAN+rVV10 points of a first look at a cluster, in the DFT code, 15 runs (53 atoms): 252 to 874 s each on 8 vCPUs (AMD EPYC, AMD EPYC 9755, Intel Xeon).", "r²SCAN+rVV10 points of a first look at a cluster (first steps chosen on PET-OMat-S v1.0.0, corrected to them), in the DFT code, 5 runs (53 atoms): 554 to 1,529 s each on 8 vCPUs (AMD EPYC, AMD EPYC 9755, Intel Xeon).", "r²SCAN+rVV10 points of a first look at a cluster (first steps chosen on PET-MAD-S v1.6.0, corrected to them), in the DFT code, 5 runs (53 atoms): 356 to 1,433 s each on 8 vCPUs (AMD EPYC, Intel Xeon).", "r²SCAN+rVV10 points that relax a cluster (first steps chosen on PET-OMat-S v1.0.0, corrected to them), in the DFT code, 3 runs (53 atoms): 289 to 622 s each on 8 vCPUs (AMD EPYC, AMD EPYC 9755).", "r²SCAN+rVV10 points that relax a cluster, in the DFT code, 2 runs (53 atoms): 183 to 1,068 s each on 8 vCPUs (AMD EPYC, AMD EPYC 9755).", "r²SCAN+rVV10 points that relax a cluster (first steps chosen on PET-MAD-S v1.6.0, corrected to them), in the DFT code (53 atoms): 347 s on 8 vCPUs (AMD EPYC).", "r²SCAN+rVV10 points that relax a cluster, with the search for lower states (first steps chosen on PET-OMat-S v1.0.0, corrected to them), in the DFT code, 2 runs (53 atoms): 688 to 1,567 s each on 16 vCPUs (Intel Xeon).", "r²SCAN+rVV10 points that relax a cluster, with the search for lower states, in the DFT code (53 atoms): 704 s on 16 vCPUs (AMD EPYC).", "PBEsol points that relax a cluster, with the search for lower states (first steps chosen on PET-OMat-S v1.0.0, corrected to them), in the DFT code (53 atoms): 434 s on 16 vCPUs (Intel Xeon 6975P-C).", "rev-vdW-DF2 points that relax a cluster, with the search for lower states (first steps chosen on PET-OMat-S v1.0.0, corrected to them), in the DFT code (53 atoms): 397 s on 16 vCPUs (Intel Xeon).", "r²SCAN+rVV10 single points of a cluster lifted off its slab, with the search for lower states, in the DFT code, 2 runs (5 atoms): 341 to 555 s each on 8 vCPUs (AMD EPYC 9755, Intel Xeon).", "PBEsol points that relax a cluster, with the search for lower states, in the DFT code (53 atoms): 399 s on 16 vCPUs (AMD EPYC).", "rev-vdW-DF2 points that relax a cluster, with the search for lower states, in the DFT code (53 atoms): 807 s on 16 vCPUs (Intel Xeon)."]}